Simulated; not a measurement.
{"title": "Ru dissolved in Ta₅N₆", "series": ["Guests in Ta₅N₆, between the sites", "Guests in Ta₅N₆, on the N site", "Guests in Ta₅N₆, on the Ta site", "Ru in conducting nitrides, between the sites", "Ru in conducting nitrides, on a metal's site", "Ru in conducting nitrides, on a non-metal's site"], "method": "Plane-wave PAW DFT in our DFT code, in a neutral periodic cell of the ideal crystal, of fixed size, at 0 K, with no zero-point energy or spin–orbit coupling. The learned potentials PET-MAD-S 1.6 and PET-OMat-S 1.0 proposed starting structures, and give none of the values. r²SCAN relaxed them with quicker settings: a 2×2×1 k-mesh, a smearing of 0.2 eV, coarser grids, larger cores for a host's late metals, and plane waves that fade out around 390 eV. r²SCAN's energies are single points at those structures, on a 7×7×3 mesh (interpolated from a coarser one) with that cutoff at 510 eV and a search for lower electronic and magnetic states, and are extrapolated from a smearing of 0.1 eV to none. PBEsol, RPBE and optB86b-vdW gave single points on the coarse mesh, with spin only where r²SCAN has moments and with those structures stretched to each one's own lattice, and take r²SCAN's correction for the mesh. Tantalum has 13 valence electrons.", "definitions": "A solution energy is that of putting one guest atom in the crystal, and is positive where that costs energy. The guest comes from hexagonal close-packed Ru. A removed host atom joins its own pure element (body-centred cubic Ta; N₂ gas), so energies for different sites aren't for one equilibrium. A relaxation volume is by how much the defect would swell the crystal at a fixed shape (which the bulk modulus also assumes), from the cell's pressure. The strain energy is roughly what that swelling would take off the solution energy, and hasn't been taken off.", "known_errors": "These solution energies haven't been checked against measurements. In tests, a final mesh 1.6 times as dense moved 9 solution energies by 0.03 eV on average (0.9% of their size, and 0.06 eV at most). Cells of twice the size moved 15 solution energies by 0.05 eV on average (1.4% of their size, and 0.19 eV at most). VASP in our DFT code's place moved 9 solution energies by 0.01 eV on average (0.3% of their size, and 0.03 eV at most).", "host": {"name": "Ta₅N₆", "structure": "Nb₅N₆ type, with ordered metal vacancies", "space_group": "P6_3/mcm (193)", "r²SCAN lattice constants, Å": [5.186, 5.186, 10.42], "r²SCAN bulk modulus, GPa": 306, "supercell": "176 sites, at least 10.37 Å from their images", "formation energy, eV per atom": {"r²SCAN": -1.3, "PBEsol": -1.31, "RPBE": -0.93, "optB86b-vdW": -1.3}, "r²SCAN mean Bader charges, e": {"Ta": 2.05, "N": -1.71}}, "sites": {"on the Ta site": {"solution energy, eV": {"against pure Ta": {"r²SCAN": 2.47, "PBEsol": 3.0, "RPBE": 2.62, "optB86b-vdW": 2.84}}, "agreement": "r²SCAN, PBEsol, RPBE and optB86b-vdW put it from 2.47 to 3.00 eV, a spread of 21% of r²SCAN's value.", "in r²SCAN": {"guest's nearest atoms' distances, Å": {"N": [2.15, 2.15, 2.16, 2.16, 2.16, 2.16]}, "guest's Bader charge, e": 0.99, "guest's Bader volume, Å³": 12.0, "guest's moment, μB": 0.0, "relaxation volume, Å³": -0.6, "those distances in the perfect crystal, Å": {"N": [2.13, 2.13, 2.13, 2.13, 2.13, 2.13]}, "guest's distance from the site, Å": 0.0, "largest move of a host atom, Å": 0.19, "strain energy of the fixed cell, eV": 0.0, "atoms around the guest (x y z from it, Å)": "N -1.69 0.04 -1.33; N -0.88 1.45 1.33; N -0.81 -1.49 1.33; N 0.89 1.45 -1.33; N 0.81 -1.49 -1.33; N 1.70 0.04 1.33; Ta -2.43 1.40 0.00; Ta 0.00 -2.80 0.00; Ta 2.43 1.40 0.00; Ta -0.84 1.54 -2.64; Ta -1.75 -0.04 2.64; Ta -0.91 -1.50 -2.64; Ta 0.84 1.54 2.64; Ta 1.76 -0.04 -2.64; Ta 0.92 -1.50 2.64", "each Wyckoff site's energy over the lowest, with the quicker settings, eV": [["4d", 0.0], ["6g", 0.95]]}}, "on the N site": {"solution energy, eV": {"against pure N": {"r²SCAN": 4.27, "PBEsol": 4.58, "RPBE": 3.78, "optB86b-vdW": 4.43}}, "agreement": "r²SCAN, PBEsol, RPBE and optB86b-vdW put it from 3.78 to 4.58 eV, a spread of 19% of r²SCAN's value.", "in r²SCAN": {"guest's nearest atoms' distances, Å": {"Ta": [2.38, 2.39, 2.58, 2.58], "N": [2.45, 2.45, 2.54, 2.55]}, "guest's Bader charge, e": -0.65, "guest's Bader volume, Å³": 16.1, "guest's moment, μB": 0.0, "relaxation volume, Å³": 7.4, "those distances in the perfect crystal, Å": {"Ta": [2.13, 2.13, 2.18, 2.18, 2.19], "N": [2.68]}, "guest's distance from the site, Å": 1.04, "largest move of a host atom, Å": 0.13, "strain energy of the fixed cell, eV": 0.03, "atoms around the guest (x y z from it, Å)": "Ta 1.73 -1.52 -0.59; Ta 1.73 1.53 -0.58; N -0.07 -1.56 -1.90; N -0.07 1.56 -1.89; N -1.89 -1.55 0.68; N -1.89 1.56 0.68; Ta -0.18 -1.51 2.08; Ta -0.19 1.52 2.08; N 2.51 0.00 -1.89; Ta 2.45 0.00 1.97; N 0.73 -3.00 0.69; N 0.73 3.01 0.69; Ta -0.93 -3.10 -0.59; Ta -0.93 3.10 -0.59; N -2.72 0.00 -1.86; Ta 0.75 0.00 -3.23; Ta -2.69 0.00 2.04; N 0.72 0.00 3.33"}}, "added, as an interstitial": {"solution energy, eV": {"r²SCAN": 4.25, "PBEsol": 4.11, "RPBE": 4.45, "optB86b-vdW": 4.07}, "agreement": "r²SCAN, PBEsol, RPBE and optB86b-vdW put it from 4.07 to 4.45 eV, a spread of 9% of r²SCAN's value.", "in r²SCAN": {"form": "The guest lies off the sites, 2.03 Å from the nearest.", "guest's nearest atoms' distances, Å": {"N": [2.11, 2.12, 2.17, 2.18, 2.24, 2.24]}, "guest's Bader charge, e": 0.83, "guest's Bader volume, Å³": 11.9, "guest's moment, μB": 0.0, "relaxation volume, Å³": 6.6, "atoms around the guest (x y z from it, Å)": "N 0.86 1.30 1.42; N -0.90 1.35 -1.36; N 1.73 -0.21 -1.28; N -1.76 -0.23 1.27; N 0.84 -1.67 1.23; N -0.87 -1.66 -1.22; Ta 0.07 2.76 0.00; Ta 2.50 1.34 -0.02; Ta -2.62 1.32 0.03; Ta -0.86 1.25 2.71; Ta 0.83 1.27 -2.70; Ta -1.70 -0.19 -2.67; Ta 1.68 -0.22 2.69; Ta 0.84 -1.66 -2.65; Ta -0.86 -1.68 2.65; Ta -2.72 -1.78 -0.02; Ta 2.73 -1.77 0.02; Ta 0.00 -3.31 0.00; N -1.69 2.70 1.31", "strain energy of the fixed cell, eV": 0.02}}}, "notes_on_the_results": {"doubts": ["In r²SCAN this ideal crystal would gain by forming vacancies at any chemical potentials, so a real one probably differs from it, and nothing is given for an equilibrium."]}, "run_times": ["r²SCAN relaxation of the perfect supercell, in our DFT code (176 atoms): 78 s on 16 vCPUs (AMD EPYC).", "r²SCAN single points at the full cutoff, on the fine mesh with a search for lower electronic states, and on the coarse mesh, in our DFT code, 3 runs (176 atoms): 777 to 936 s each on 32 vCPUs (AMD EPYC, Intel Xeon).", "single points in PBEsol, RPBE, optB86b-vdW, in our DFT code, 3 runs (176 atoms): 136 to 261 s each on 8 vCPUs (AMD EPYC, Intel Xeon).", "relaxations of a reference crystal or molecule in each functional, in our DFT code, 8 runs (1 to 22 atoms): 5 to 45 s each on 8 vCPUs (AMD EPYC).", "a search for single sites' forms with the learned potential PET-MAD-S 1.6, which only proposes structures, 2 runs (176 atoms): 94 to 179 s each on 4 vCPUs (Intel Xeon).", "r²SCAN relaxations of one site, in our DFT code, 2 runs (176 atoms): 443 to 1,046 s each on 8 vCPUs (AMD EPYC).", "a search for forms and paths with the learned potential PET-MAD-S 1.6, which only proposes structures (177 atoms): 8,873 s on 8 vCPUs (AMD EPYC).", "a stretch of the search for the lowest path, which is many r²SCAN relaxations and elastic bands, in our DFT code, 21 runs (177 atoms): 3 to 7,964 s each on 16 vCPUs (AMD EPYC, Intel Xeon).", "a search for forms and paths with the learned potential PET-OMat-S 1.0, which only proposes structures (177 atoms): 7,154 s on 8 vCPUs (AMD EPYC).", "a stretch of the search for the lowest path, which is many r²SCAN relaxations and elastic bands, in our DFT code (177 atoms): 323 s on one H100.", "r²SCAN single points at the full cutoff, on the fine mesh with a search for lower electronic states, and on the coarse mesh, in our DFT code, 5 runs (177 atoms): 39 to 47 s each on one H100.", "single points in PBEsol, RPBE, optB86b-vdW, in our DFT code (177 atoms): 88 s on one H100.", "single points in HSE06, in our DFT code (177 atoms): 62 s on one H100."]}